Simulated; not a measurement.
{"material": "amorphous As₃₂Ge₂₂Se₃₈.₂Te₇.₈", "family": "chalcogenide glasses", "design": {"Ge": 22, "As": 32, "Sb": 0, "Si": 0, "Ga": 0, "chalcogens": {"Se": 83, "Te": 17}}, "nominal_atomic_percent": {"As": 32, "Ge": 22, "Se": 38.18, "Te": 7.82}, "method": "One small cell of this glass, which a learned potential quenched from the melt. r²SCAN-D3 in the DFT code relaxed the atoms without spin, in a cell whose volume the potential had set, and HSE06 was run on the result. A gap lies between a cell's highest filled and lowest empty levels at Γ. The gap without tail states leaves about four orbitals per hundred atoms out of each band. The formation energy is from the elements' crystals, with no correction. The quench is many orders of magnitude faster than any real melt's, and the glass has no hydrogen or pores, so a deposited film may be denser or lighter. This composition may crystallise or unmix when it is really melted. In tests r²SCAN-D3 lowered the potential's resting cells by 20 to 75 meV/atom, so the potential's structures are approximate.", "check_against_measurements": "None of these values has been checked against measurements.", "atoms_in_the_cell": {"As": 26, "Ge": 18, "Se": 31, "Te": 6}, "shows_crystalline_order": false, "formation_energy_ev_per_atom": -0.058, "r2scan_gap_ev": 1.07, "r2scan_gap_without_tail_states_ev": 1.598, "hse06_gap_ev": 1.471, "hse06_gap_without_tail_states_ev": 2.059, "relaxation": {"converged": true, "steps": 39, "energy_change_ev": -3.294, "largest_force_left_ev_per_angstrom": 0.05}, "structure_from_the_learned_potential": {"cubic_cell_side_angstrom": 13.408, "positions_angstrom": {"As": [[0.108, 8.89, 7.511], [10.365, 9.122, 5.139], [3.507, 8.309, 9.086], [11.069, 8.354, 7.415], [9.374, 9.348, 13.404], [7.191, 7.127, 5.793], [0.288, 3.302, 12.589], [11.225, 1.505, 1.048], [4.913, 6.329, 6.595], [12.895, 7.37, 2.869], [2.705, 3.64, 1.71], [1.664, 5.186, 0.072], [3.602, 8.434, 6.573], [3.583, 4.807, 11.96], [7.039, 0.514, 10.115], [9.755, 11.498, 5.743], [11.138, 2.779, 6.912], [9.607, 12.877, 11.27], [12.089, 4.755, 8.088], [12.57, 9.498, 4.083], [3.898, 0.989, 11.425], [5.149, 6.451, 9.063], [1.329, 7.534, 5.807], [7.89, 4.859, 11.335], [5.078, 1.859, 9.429], [9.038, 0.869, 2.187]], "Ge": [[5.837, 5.758, 0.735], [1.452, 11.004, 10.515], [4.165, 12.45, 4.234], [10.647, 6.074, 6.619], [4.855, 8.746, 2.623], [5.918, 11.71, 9.916], [1.82, 11.095, 2.522], [7.116, 7.944, 9.351], [9.758, 1.631, 12.457], [1.248, 7.262, 8.98], [11.375, 11.054, 2.628], [1.806, 1.018, 10.216], [4.253, 0.322, 7.684], [6.331, 11.642, 1.719], [10.318, 13.324, 8.942], [10.844, 11.049, 12.384], [13.106, 8.437, 12.082], [10.97, 3.746, 3.721]], "Se": [[4.563, 6.94, 12.544], [12.17, 1.302, 8.492], [7.658, 8.971, 7.278], [2.509, 8.686, 2.705], [12.403, 11.8, 0.646], [1.149, 3.291, 10.299], [8.966, 6.725, 10.242], [9.926, 3.552, 11.073], [3.882, 12.708, 1.862], [2.05, 11.706, 4.934], [5.641, 9.584, 0.578], [11.393, 3.872, 1.404], [5.114, 11.503, 7.708], [1.63, 1.819, 0.564], [10.933, 6.124, 4.177], [0.383, 13.034, 11.453], [6.907, 9.776, 10.872], [1.684, 9.577, 12.561], [4.843, 3.537, 0.366], [8.131, 5.7, 0.203], [3.968, 11.963, 11.347], [1.904, 0.226, 7.96], [0.103, 6.426, 10.872], [12.624, 2.67, 5.012], [11.051, 11.389, 7.767], [7.734, 1.737, 0.331], [8.394, 5.287, 6.829], [11.249, 12.749, 4.295], [9.153, 10.311, 2.178], [11.907, 9.863, 10.578], [5.5, 6.457, 2.965]], "Te": [[8.157, 0.76, 7.791], [4.895, 1.256, 5.351], [8.621, 2.703, 4.025], [5.979, 10.486, 4.318], [11.434, 7.649, 0.6], [1.245, 5.23, 7.23]]}}, "structure_relaxed_by_dft": {"cubic_cell_side_angstrom": 13.408, "positions_angstrom": {"As": [[0.33, 8.69, 7.297], [10.811, 9.175, 5.034], [3.397, 8.113, 8.924], [11.257, 8.393, 7.295], [9.603, 9.104, 13.26], [7.215, 7.12, 5.712], [0.243, 3.101, 12.872], [11.047, 1.429, 1.129], [5.016, 6.229, 6.487], [0.678, 8.026, 3.421], [3.016, 3.381, 1.566], [1.514, 5.065, 0.441], [3.797, 8.439, 6.409], [3.1, 5.224, 11.92], [6.961, 0.488, 10.028], [9.996, 11.45, 5.792], [10.836, 2.771, 7.241], [9.414, 12.718, 11.26], [11.772, 4.796, 8.273], [12.974, 10.079, 4.217], [3.799, 1.054, 11.31], [5.09, 6.308, 8.98], [1.644, 7.353, 5.634], [7.753, 4.923, 11.566], [5.063, 1.85, 9.355], [8.818, 0.766, 2.208]], "Ge": [[5.593, 5.821, 0.709], [1.628, 11.102, 10.284], [4.508, 12.648, 4.216], [10.713, 6.127, 6.533], [4.805, 8.483, 3.299], [5.738, 11.738, 9.804], [1.931, 11.491, 2.581], [6.964, 7.898, 9.326], [9.544, 1.537, 12.512], [1.246, 6.922, 8.758], [11.417, 10.952, 2.494], [1.668, 1.097, 10.145], [4.049, 0.475, 7.603], [6.591, 11.46, 1.625], [10.314, 13.172, 8.976], [10.871, 11.026, 12.307], [13.253, 8.576, 11.953], [10.803, 3.654, 3.881]], "Se": [[4.447, 7.168, 12.537], [11.817, 1.593, 9.077], [7.572, 8.918, 7.266], [2.508, 8.984, 2.15], [12.385, 11.884, 0.545], [1.04, 3.32, 10.557], [8.819, 6.787, 10.423], [9.739, 3.554, 11.163], [4.1, 12.728, 1.861], [2.554, 11.594, 4.997], [5.94, 9.122, 1.232], [11.254, 3.78, 1.564], [4.73, 11.563, 7.676], [1.716, 1.589, 0.641], [11.147, 5.986, 4.201], [0.306, 13.012, 11.275], [6.809, 9.831, 10.764], [1.815, 9.731, 12.356], [4.719, 3.693, 13.154], [7.937, 5.623, 0.476], [3.957, 12.023, 11.435], [1.694, 0.607, 7.835], [0.269, 6.473, 10.913], [12.31, 2.434, 5.323], [11.621, 11.796, 7.514], [7.457, 1.493, 0.193], [8.439, 5.341, 6.789], [10.961, 12.796, 3.992], [9.231, 10.004, 2.036], [11.917, 9.856, 10.485], [4.801, 5.94, 2.89]], "Te": [[8.124, 0.354, 7.697], [4.665, 1.592, 5.343], [8.428, 2.602, 4.044], [6.724, 11.371, 4.355], [11.779, 7.79, 0.546], [0.814, 4.688, 7.422]]}}, "run_times": ["a learned potential's quench at 0.5 K/ps in LAMMPS, 4 melts to a run, 4 runs (399 to 401 atoms): 4,520 to 7,712 s each on 4 vCPUs (AMD EPYC, Intel Xeon).", "a learned potential's quench of 6 small cells in LAMMPS (81 atoms): 236 s on 4 vCPUs (AMD EPYC).", "r²SCAN-D3 relaxation, 6 runs (81 to 82 atoms): 209 to 1,228 s each on 16 vCPUs (AMD EPYC, Intel Xeon).", "r²SCAN-D3 single point, 6 runs (81 to 82 atoms): 9 to 51 s each on 16 vCPUs (AMD EPYC, Intel Xeon).", "HSE06 single point, 6 runs (81 to 82 atoms): 29 to 88 s each on 16 vCPUs (AMD EPYC, Intel Xeon)."]}